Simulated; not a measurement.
{"formula": "Y5Sc5Sn6", "space_group": "Amm2", "property": "plasma frequency and Fermi velocity", "method": {"name": "r²SCAN", "program": "The DFT code and BoltzTraP2 26.3.1", "known_error": "In our tests on 28 metals, its plasma frequencies missed the measured ones by 13% in the median and were mostly too high, most of all in the magnets Fe and FeSn, at 1.7 and 2.6 times the measured."}, "notes": ["BoltzTraP2 interpolated the bands from 1560 irreducible k-points. The sums over the Fermi surface are at 300 K, without spin–orbit coupling. The plasma frequency is Drude's, unscreened. All electrons are taken to have one mean free path λ, which isn't calculated. Correlations that make electrons heavier are left out.", "These are the figures of the magnetic order that is given, and can change much with that order."], "caution": "The crystal's structure or ground state is in some doubt; see the notes after the results.", "values": {"plasma_frequency_eV": 1.67, "rms_fermi_velocity_1e5_m_per_s": 2.37, "resistivity_times_mean_free_path_1e-16_ohm_m2": 45.3, "lowest_plasma_frequency_eV": 1.55, "highest_plasma_frequency_eV": 1.72, "resistivity_times_mean_free_path_along_best_axis_1e-16_ohm_m2": 39.4, "resistivity_times_mean_free_path_along_worst_axis_1e-16_ohm_m2": 53.5, "spin_polarisation_of_current_percent": 52}, "structure": {"cell": {"a": 6.264, "b": 15.059, "c": 8.757}, "sites": [["Y", "2a", 0, 0, 0], ["Y", "4d", 0, 0.1189, 0.3644], ["Y", "4e", 0.5, 0.1199, 0.1241], ["Sc", "2b", 0.5, 0, 0.4876], ["Sc", "8f", 0.2506, 0.1672, 0.7441], ["Sn", "2a", 0, 0, 0.6437], ["Sn", "2b", 0.5, 0, 0.8397], ["Sn", "4d", 0, 0.2002, 0.0446], ["Sn", "4e", 0.5, 0.1955, 0.4457]], "relaxed_in": "r²SCAN", "starting_structure": "a guess, made by putting other elements into another crystal's structure, and relaxing or resizing it with learned potentials"}, "ground_state": {"method": "r²SCAN", "program": "dft", "energy_above_hull_meV_per_atom": 4, "magnetic_order": "ferromagnetic", "kind_of_order_is_decided_in_this_method": false}, "notes_on_the_results": {"notes": ["The plasma frequency is 1.72 eV along c, 1.72 along a and 1.55 along b, with a root mean square of 1.67.", "The resistivity times λ is 39.4 × 10⁻¹⁶ Ω m² along a, 45.0 along c and 53.5 along b, with a harmonic mean of 45.3.", "The mean plasma frequency is 1.45 eV for the majority spin and 0.82 eV for the minority spin, which add in squares. In these sums the two spins have 0.28 and 0.21 states per eV and atom, with root-mean-square velocities of 2.75 and 1.77 × 10⁵ m/s. With one relaxation time, the current's spin polarisation is 52%, in favour of the majority spin.", "The remaining notes are on the crystal's structure and ground state.", "The magnetic order is undecided, since the lowest states are too close to rank with confidence. DFT often gives a metal weak moments that the real one lacks, so this one's may not be real."]}, "run_times": {"this_property": ["r²SCAN single point with band energies, 11 runs (16 atoms, 252 k-points, spin-polarised): from 93 s (bands at 40 k-points) to 4.2 min (bands at 320 k-points) on 16 vCPUs (AMD EPYC), summing to 33 min.", "BoltzTraP2, band interpolation and Boltzmann transport, 5 runs (16 atoms, 16 bands): from 4 s (40 irreducible k-points) to 15 s (1,560 irreducible k-points) on 4 vCPUs (AMD EPYC), summing to 32 s.", "Together these used 8.9 vCPU-hours."]}}